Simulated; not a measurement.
{"formula": "La2Pd5Cu5", "space_group": "Pmmm", "property": "orbital make-up of the electronic states", "method": {"name": "r²SCAN, with Löwdin's projections of the states", "program": "our DFT code", "known_error": "In our tests on 61 crystals, our DFT code and VASP agreed within 0.05 eV on a centre and 1 point on a share nine times in ten, but another choice of orbitals often changes a share by 10 to 60% of itself, and typically moves a centre by 0.1 eV, or by 0.3 for an early metal's d and 0.7 for a metal's p."}, "notes": ["Our DFT code projects the states on free atoms' orbitals, made orthogonal by Löwdin's method, and our own script averages over energy, so counts and shares are approximate.", "A shell's centre is the mean energy of the middle 80% of its filled states, over all its element's atoms, and its marks are the means around their 10% and 90% points. Its count includes its share of the bonds, so a formally empty shell has one too.", "Energies are from the Fermi level, and states are counted down to −12 eV, or −17 for La 5d. A shell may have gaps between its marks, so its centre is a mean and needn't be a level. Weight in a distant band can pull a mark far out, and the centre too.", "Densities of states are of both spins, and are converged to about 5%, except beside narrow peaks and in dips. Those at the Fermi level are averaged over about 0.1 eV, so beside a steep edge they take in its tail.", "The d shell of La is wide enough to take in part of the neighbours' states, so its weight in the filled states and at the Fermi level can be too high.", "The f shell of La is empty in the free atom, so its count is mixed in from other states, and its weight in the filled states and at the Fermi level depends much on the projection."], "caution": "Some of these results are doubtful; see the notes after them.", "values": {"filled_shells": {"La 5d": {"electrons_per_atom": 2.0, "centre_eV": -3.05, "lower_mark_eV": -5.2, "upper_mark_eV": -0.6}, "La 4f": {"electrons_per_atom": 0.2, "centre_eV": -2.35, "lower_mark_eV": -4.3, "upper_mark_eV": -0.5}, "Pd 4d": {"electrons_per_atom": 9.4, "centre_eV": -3.07, "lower_mark_eV": -4.8, "upper_mark_eV": -1.4}, "Cu 3d": {"electrons_per_atom": 9.7, "centre_eV": -2.88, "lower_mark_eV": -4.2, "upper_mark_eV": -1.7}}, "states_at_the_fermi_level_per_eV_per_atom": 0.37, "mean_states_per_eV_per_atom_in_ranges_from_the_fermi_level": {"−1.5 to 0 eV": 0.63, "−0.3 to 0 eV": 0.35, "0 to 0.3 eV": 0.35, "0 to 1.5 eV": 0.53}, "shares_at_the_fermi_level_percent": {"La 5d": 25, "Pd 4d": 20, "Cu 3d": 10, "La 4f": 3, "the rest": 42}, "states_at_the_fermi_level_per_eV_per_atom_of_its_element": {"La 5d": 0.54, "La 4f": 0.056, "Pd 4d": 0.18, "Cu 3d": 0.089}}, "structure": {"cell": {"a": 4.074, "b": 5.472, "c": 9.086}, "sites": [["La", "1a", 0, 0, 0], ["La", "1g", 0, 0.5, 0.5], ["Pd", "1d", 0.5, 0, 0.5], ["Pd", "4v", 0.5, 0.2503, 0.241], ["Cu", "1f", 0.5, 0.5, 0], ["Cu", "2q", 0, 0, 0.3325], ["Cu", "2r", 0, 0.5, 0.1524]], "relaxed_in": "r²SCAN", "starting_structure": "a guess, made by putting other elements into a known structure and scaling its cell"}, "ground_state": {"method": "r²SCAN", "program": "our DFT code", "energy_above_hull_meV_per_atom": 7, "magnetic_order": "none"}, "notes_on_the_results": {"notes": ["Within 1.5 eV of the Fermi level the density of states, per eV and atom and averaged over about 0.1 eV, is highest (1.14) at the lower end of that range. Within 1.5 eV of the Fermi level it is lowest (0.30) at −0.40 eV.", "The rest of the states lies in shells that aren't named, such as most elements' outer s, or in no orbital, as between the atoms. At the Fermi level it is so large that the named shells are a poor description. Most metals' empty p shells aren't projected on, so their neighbours' counts and shares take in part of that weight."]}, "run_times": {"this_property": ["Our DFT code, r²SCAN single point with density of states (12 atoms, 252 k-points, 1,536-point k-mesh for the density of states): 1.8 min on 16 vCPUs (Intel Xeon)."]}}